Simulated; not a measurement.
{"material": "P6₃/mmc MoSe₂(0001) on F-43m InP(110)", "family": "junctions of semiconductors and insulators", "design": {"substrate": "InP", "film": "MoSe2", "fit": 1}, "method": "One abrupt interface between two stoichiometric slabs in vacuum, at 0 K, with the film strained to the substrate. Indices are on the axes of each space group's standard setting. Each crystal was relaxed beforehand in r²SCAN+rVV10 in VASP. The learned potential PET-MAD ranked its faces and endings, and with D3 chose the arrangement, and but for magnetic metals and some other magnets set the film's thinning and inner displacements and each slab's far face, which DFT holds as they are. r²SCAN+rVV10 in our DFT code (PAW, 480 eV, dipole correction) relaxed up to 6 Å on each side of the interface, and the same atoms of each slab alone, for up to three pairs of endings. The values are those of the pair with the highest work of separation less the cost of its two cuts, which is the potential's less what the bare slabs gain in DFT. Band edges are those of the unstrained bulk crystals in HSE06, plus any spin–orbit shift from r²SCAN in VASP, lined up by the atoms' potentials in each slab's middle, and followed to the interface along any field there.", "check_against_measurements": {"summary": "The valence offsets were compared with published measurements on 103 pairs, whatever face was measured, and the conduction offsets on 40, many of them derived from measured gaps. They were 0.91 and 0.93 eV off (root mean square). Half of the valence offsets were within 0.38 eV, but 19 missed by over 1 eV, and the worst by 3.9 eV. Sorted afterwards, those with a face that is said to be made neutral by a partly filled plane, or with a warning of a field, did no better than predicting no change, and those with a gap of over 6 eV were about 1.2 eV off. The work and the dipole are unchecked. About a fifth of the library was added after this comparison: most of its magnets, ordered alloys and semimetals, every crystal of over 24 atoms, and those with Pr, Nd or a noble gas.", "properties": {"valence offset": {"bar": "missed, with a mean error in a change of 0.92 eV, against a bar of 0.35 and 1.76 for predicting no change", "least_change_taken_as_resolved": "0.95 eV"}, "conduction offset": {"bar": "missed, with a mean error in a change of 0.70 eV, against a bar of 0.35 and 1.42 for predicting no change", "least_change_taken_as_resolved": "0.95 eV"}}}, "known_limit": "Our DFT code often warns that a k-mesh, which is shifted off Γ, lacks the crystal's symmetry. For 107 bulk crystals with that warning, the HSE06 gaps were within 0.1 eV of VASP's. Its effect on the slabs is untested.", "warnings": ["Nothing tests how far the two crystals would react in time, or whether this interface could be grown. Other faces, endings or oxygen contents can give very different values."], "substrate": {"formula": "InP", "space_group": "F-43m", "lattice_lengths_A": [5.886, 5.886, 5.886], "face": "(110)", "cells_in_the_ending": 1, "outer_planes_before_relaxing": "InP, InP at 2.1 Å", "on_the_relaxed_bare_face": "each element's outermost atom lies at a depth of 0.0 Å for P and 0.7 Å for In", "hse06_gap_eV": 1.38, "r2scan_rvv10_gap_without_spin_orbit_coupling_eV": 1.06, "spin_orbit_coupling_included": true, "bare_ionisation_energy_eV": 5.61, "bare_electron_affinity_eV": 4.23}, "film": {"formula": "MoSe2", "space_group": "P6_3/mmc", "lattice_lengths_A": [3.31, 3.31, 13.126], "face": "(0001)", "cells_in_the_ending": 1, "outer_planes_before_relaxing": "Se, Mo at 1.7 Å", "on_the_relaxed_bare_face": "each element's outermost atom lies at a depth of 0.0 Å for Se and 1.6 Å for Mo", "note": "The lattice lengths are the unstrained crystal's, and the bare levels the strained film's.", "hse06_gap_eV": 1.4, "r2scan_rvv10_gap_without_spin_orbit_coupling_eV": 1.0, "spin_orbit_coupling_included": true, "bare_ionisation_energy_eV": 5.47, "bare_electron_affinity_eV": 4.07}, "fit": "10 cells of MoSe₂(0001) on 4 of InP(110), with [1-100] along [001], in 98.0 Å² and 208 atoms; the film is strained by +2.7% and +0.6% in the plane and −0.5% along its normal", "values": {"valence_offset_eV": 0.1, "conduction_offset_eV": 0.12, "work_of_separation_J_per_m2": 0.27, "shortest_distance_across_A": 3.33, "interface_dipole_eV": -0.05, "alignment": "between types I and II, as the two valence edges are nearly level"}, "standard_errors": {}, "definitions": {"valence_offset_eV": "The film's valence edge less the substrate's.", "conduction_offset_eV": "The film's conduction edge less the substrate's.", "work_of_separation_J_per_m2": "The energy to part the interface into two relaxed slabs, with the film still strained.", "shortest_distance_across_A": "The shortest distance between an atom of the substrate and one of the film.", "interface_dipole_eV": "How far joining raises the film's levels against the substrate's, from where a common vacuum level puts them."}, "search": ["the learned potential PET-MAD, with D3's dispersion, relaxed 32 placings, and has a work of separation of 0.30 J/m² for this one", "InP ends, before relaxing and in one cell of its face, in InP, InP at 2.1 Å", "MoSe₂ ends, before relaxing and in one cell of its face, in Se, Mo at 1.7 Å"], "other_endings": [], "bonding": "shortest distance across 3.33 Å (Se–P, the film's atom first); contacts within 1.17 times their covalent radii and 0.7 Å of both atoms' shortest: none", "structure": {"cell_A": [[0.0, 5.886, 0.0], [-16.648, 0.0, 0.0], [0.0, 0.0, 60.48]], "symbols": "In P In P In P In P In P In P In P In P In P In P In P In P In P In P In P In P In P In P In P In P In P In P In P In P In P In P In P In P In P In P In P In P In P In P In P In P In P In P In P In P In P In P In P In P Se Mo Se Se Mo Se Se Mo Se Se Mo Se Se Mo Se Se Mo Se Se Mo Se Se Mo Se Se Mo Se Se Mo Se Se Mo Se Se Mo Se Se Mo Se Se Mo Se Se Mo Se Se Mo Se Se Mo Se Se Mo Se Se Mo Se Se Mo Se Se Mo Se Se Mo Se Se Mo Se Se Mo Se Se Mo Se Se Mo Se Se Mo Se Se Mo Se Se Mo Se Se Mo Se Se Mo Se Se Mo Se Se Mo Se Se Mo Se Se Mo Se Se Mo Se Se Mo Se Se Mo Se Se Mo Se Se Mo Se", "substrate_atoms": 88, "positions_from_the_learned_potential_A": [[-12.49, 5.47, 7.4], [-10.41, 4.23, 6.74], [-10.4, 2.93, 8.96], [-12.48, 1.47, 9.06], [-12.48, 5.87, 11.15], [-10.4, 4.38, 11.09], [-10.41, 2.94, 13.2], [-12.49, 1.47, 13.2], [-12.49, 0.0, 15.28], [-10.41, 4.41, 15.28], [-10.41, 2.94, 17.36], [-12.49, 1.47, 17.36], [-12.49, 0.0, 19.44], [-10.41, 4.41, 19.44], [-10.41, 2.94, 21.52], [-12.49, 1.47, 21.52], [-12.49, 5.88, 23.59], [-10.41, 4.4, 23.61], [-10.41, 2.96, 25.73], [-12.49, 1.48, 25.69], [-12.5, 5.54, 27.42], [-10.41, 4.26, 27.91], [-8.33, 5.47, 7.4], [-6.24, 4.23, 6.74], [-6.24, 2.93, 8.96], [-8.32, 1.47, 9.06], [-8.32, 5.87, 11.15], [-6.24, 4.38, 11.09], [-6.24, 2.94, 13.2], [-8.32, 1.47, 13.2], [-8.32, 0.0, 15.28], [-6.24, 4.41, 15.28], [-6.24, 2.94, 17.36], [-8.32, 1.47, 17.36], [-8.32, 0.0, 19.44], [-6.24, 4.41, 19.44], [-6.24, 2.94, 21.52], [-8.32, 1.47, 21.52], [-8.32, 5.88, 23.59], [-6.24, 4.4, 23.61], [-6.25, 2.96, 25.74], [-8.33, 1.48, 25.69], [-8.33, 5.54, 27.42], [-6.23, 4.26, 27.93], [-4.16, 5.47, 7.4], [-2.08, 4.23, 6.74], [-2.08, 2.93, 8.96], [-4.16, 1.47, 9.06], [-4.16, 5.87, 11.15], [-2.08, 4.38, 11.09], [-2.08, 2.94, 13.2], [-4.16, 1.47, 13.2], [-4.16, 0.0, 15.28], [-2.08, 4.41, 15.28], [-2.08, 2.94, 17.36], [-4.16, 1.47, 17.36], [-4.16, 0.0, 19.44], [-2.08, 4.41, 19.44], [-2.08, 2.94, 21.52], [-4.16, 1.47, 21.52], [-4.16, 5.88, 23.58], [-2.08, 4.4, 23.62], [-2.09, 2.96, 25.75], [-4.17, 1.49, 25.67], [-4.17, 5.54, 27.38], [-2.09, 4.26, 27.95], [-0.0, 5.47, 7.4], [-14.57, 4.23, 6.74], [-14.56, 2.93, 8.96], [-16.65, 1.47, 9.06], [-16.65, 5.87, 11.15], [-14.57, 4.38, 11.09], [-14.57, 2.94, 13.2], [0.0, 1.47, 13.2], [0.0, 0.0, 15.28], [-14.57, 4.41, 15.28], [-14.57, 2.94, 17.36], [0.0, 1.47, 17.36], [0.0, 0.0, 19.44], [-14.57, 4.41, 19.44], [-14.57, 2.94, 21.52], [0.0, 1.47, 21.52], [-0.0, 5.88, 23.58], [-14.57, 4.4, 23.61], [-14.57, 2.96, 25.74], [-0.0, 1.49, 25.67], [-0.02, 5.54, 27.38], [-14.59, 4.26, 27.93], [-13.74, 4.86, 53.74], [-12.08, 5.84, 52.1], [-13.74, 4.85, 50.47], [-12.08, 5.86, 47.22], [-13.74, 4.87, 45.58], [-12.08, 5.86, 43.93], [-13.74, 4.87, 40.69], [-12.08, 5.86, 39.05], [-13.74, 4.87, 37.41], [-12.08, 5.85, 34.2], [-13.75, 4.88, 32.55], [-12.08, 5.87, 30.92], [-0.42, 4.86, 53.74], [-15.41, 5.84, 52.1], [-0.42, 4.85, 50.47], [-15.41, 5.86, 47.22], [-0.42, 4.87, 45.58], [-15.41, 5.86, 43.93], [-0.43, 4.87, 40.69], [-15.41, 5.86, 39.05], [-0.43, 4.87, 37.41], [-15.41, 5.87, 34.19], [-0.43, 4.89, 32.55], [-15.41, 0.0, 30.92], [-15.4, 1.91, 53.74], [-13.74, 2.9, 52.1], [-15.41, 1.91, 50.47], [-13.74, 2.92, 47.22], [-15.41, 1.93, 45.58], [-13.74, 2.92, 43.93], [-15.41, 1.93, 40.69], [-13.74, 2.92, 39.05], [-15.41, 1.93, 37.41], [-13.75, 2.93, 34.2], [-15.41, 1.95, 32.57], [-13.73, 2.91, 30.94], [-3.75, 4.86, 53.74], [-2.09, 5.84, 52.1], [-3.75, 4.85, 50.47], [-2.09, 5.86, 47.22], [-3.75, 4.87, 45.58], [-2.09, 5.86, 43.93], [-3.76, 4.87, 40.69], [-2.09, 5.86, 39.05], [-3.76, 4.87, 37.41], [-2.09, 5.88, 34.18], [-3.75, 4.89, 32.55], [-2.09, 0.01, 30.93], [-2.09, 1.91, 53.74], [-0.42, 2.9, 52.1], [-2.09, 1.91, 50.47], [-0.42, 2.92, 47.22], [-2.09, 1.93, 45.58], [-0.42, 2.92, 43.93], [-2.09, 1.93, 40.69], [-0.43, 2.92, 39.05], [-2.09, 1.93, 37.41], [-0.43, 2.94, 34.19], [-2.09, 1.96, 32.56], [-0.41, 2.93, 30.91], [-7.08, 4.86, 53.74], [-5.42, 5.84, 52.1], [-7.08, 4.85, 50.47], [-5.42, 5.86, 47.22], [-7.08, 4.87, 45.58], [-5.42, 5.86, 43.93], [-7.09, 4.87, 40.69], [-5.42, 5.86, 39.05], [-7.09, 4.87, 37.41], [-5.42, 5.87, 34.19], [-7.08, 4.88, 32.55], [-5.41, 0.01, 30.92], [-5.41, 1.91, 53.74], [-3.75, 2.9, 52.1], [-5.42, 1.91, 50.47], [-3.75, 2.92, 47.22], [-5.42, 1.93, 45.58], [-3.75, 2.92, 43.93], [-5.42, 1.93, 40.69], [-3.76, 2.92, 39.05], [-5.42, 1.93, 37.41], [-3.75, 2.94, 34.19], [-5.42, 1.95, 32.56], [-3.76, 2.93, 30.91], [-10.41, 4.86, 53.74], [-8.75, 5.84, 52.1], [-10.41, 4.85, 50.47], [-8.75, 5.86, 47.22], [-10.41, 4.87, 45.58], [-8.75, 5.86, 43.93], [-10.42, 4.87, 40.69], [-8.75, 5.86, 39.05], [-10.41, 4.87, 37.41], [-8.75, 5.85, 34.2], [-10.41, 4.88, 32.55], [-8.74, 5.87, 30.92], [-8.74, 1.91, 53.74], [-7.08, 2.9, 52.1], [-8.75, 1.91, 50.47], [-7.08, 2.92, 47.22], [-8.75, 1.93, 45.58], [-7.08, 2.92, 43.93], [-8.75, 1.93, 40.69], [-7.09, 2.92, 39.05], [-8.75, 1.93, 37.41], [-7.08, 2.93, 34.2], [-8.75, 1.93, 32.58], [-7.1, 2.91, 30.94], [-12.07, 1.91, 53.74], [-10.41, 2.9, 52.1], [-12.08, 1.91, 50.47], [-10.41, 2.92, 47.22], [-12.08, 1.93, 45.58], [-10.41, 2.92, 43.93], [-12.08, 1.93, 40.69], [-10.41, 2.92, 39.05], [-12.08, 1.93, 37.41], [-10.41, 2.93, 34.21], [-12.08, 1.93, 32.58], [-10.41, 2.9, 30.96]], "relaxed_positions_A": [[-12.49, 5.47, 7.4], [-10.41, 4.23, 6.74], [-10.4, 2.93, 8.96], [-12.48, 1.47, 9.06], [-12.48, 5.87, 11.15], [-10.4, 4.38, 11.09], [-10.41, 2.94, 13.2], [-12.49, 1.47, 13.2], [-12.49, 0.0, 15.28], [-10.41, 4.41, 15.28], [-10.41, 2.94, 17.36], [-12.49, 1.47, 17.36], [-12.49, 0.0, 19.44], [-10.41, 4.41, 19.44], [-10.41, 2.94, 21.52], [-12.49, 1.47, 21.52], [-12.49, 5.87, 23.59], [-10.41, 4.4, 23.61], [-10.41, 2.95, 25.74], [-12.49, 1.48, 25.67], [-12.5, 5.51, 27.39], [-10.41, 4.25, 27.92], [-8.33, 5.47, 7.4], [-6.24, 4.23, 6.74], [-6.24, 2.93, 8.96], [-8.32, 1.47, 9.06], [-8.32, 5.87, 11.15], [-6.24, 4.38, 11.09], [-6.24, 2.94, 13.2], [-8.32, 1.47, 13.2], [-8.32, 0.0, 15.28], [-6.24, 4.41, 15.28], [-6.24, 2.94, 17.36], [-8.32, 1.47, 17.36], [-8.32, 0.0, 19.44], [-6.24, 4.41, 19.44], [-6.24, 2.94, 21.52], [-8.32, 1.47, 21.52], [-8.33, 5.87, 23.59], [-6.25, 4.4, 23.62], [-6.25, 2.96, 25.74], [-8.33, 1.48, 25.67], [-8.32, 5.51, 27.39], [-6.23, 4.24, 27.94], [-4.16, 5.47, 7.4], [-2.08, 4.23, 6.74], [-2.08, 2.93, 8.96], [-4.16, 1.47, 9.06], [-4.16, 5.87, 11.15], [-2.08, 4.38, 11.09], [-2.08, 2.94, 13.2], [-4.16, 1.47, 13.2], [-4.16, 0.0, 15.28], [-2.08, 4.41, 15.28], [-2.08, 2.94, 17.36], [-4.16, 1.47, 17.36], [-4.16, 0.0, 19.44], [-2.08, 4.41, 19.44], [-2.08, 2.94, 21.52], [-4.16, 1.47, 21.52], [-4.16, 5.87, 23.58], [-2.08, 4.4, 23.62], [-2.09, 2.96, 25.75], [-4.17, 1.49, 25.66], [-4.16, 5.52, 27.35], [-2.09, 4.24, 27.97], [-0.0, 5.47, 7.4], [-14.57, 4.23, 6.74], [-14.56, 2.93, 8.96], [-16.65, 1.47, 9.06], [-16.65, 5.87, 11.15], [-14.57, 4.38, 11.09], [-14.57, 2.94, 13.2], [0.0, 1.47, 13.2], [0.0, 0.0, 15.28], [-14.57, 4.41, 15.28], [-14.57, 2.94, 17.36], [0.0, 1.47, 17.36], [0.0, 0.0, 19.44], [-14.57, 4.41, 19.44], [-14.57, 2.94, 21.52], [0.0, 1.47, 21.52], [-0.0, 5.87, 23.58], [-14.57, 4.4, 23.62], [-14.56, 2.96, 25.74], [-0.01, 1.49, 25.66], [-0.01, 5.52, 27.35], [-14.59, 4.24, 27.94], [-13.74, 4.85, 53.77], [-12.07, 5.84, 52.14], [-13.74, 4.85, 50.51], [-12.08, 5.86, 47.25], [-13.74, 4.87, 45.61], [-12.08, 5.86, 43.97], [-13.74, 4.87, 40.72], [-12.08, 5.86, 39.08], [-13.74, 4.87, 37.44], [-12.08, 5.85, 34.21], [-13.75, 4.88, 32.57], [-12.08, 5.88, 30.94], [-0.42, 4.85, 53.77], [-15.4, 5.84, 52.14], [-0.42, 4.85, 50.51], [-15.41, 5.86, 47.25], [-0.42, 4.87, 45.61], [-15.41, 5.86, 43.97], [-0.43, 4.87, 40.72], [-15.41, 5.86, 39.08], [-0.43, 4.87, 37.44], [-15.41, 5.87, 34.21], [-0.43, 4.89, 32.57], [-15.41, 0.01, 30.94], [-15.4, 1.91, 53.77], [-13.74, 2.9, 52.14], [-15.41, 1.91, 50.51], [-13.74, 2.92, 47.25], [-15.41, 1.93, 45.61], [-13.74, 2.92, 43.97], [-15.41, 1.93, 40.72], [-13.74, 2.92, 39.08], [-15.41, 1.93, 37.44], [-13.75, 2.94, 34.23], [-15.41, 1.95, 32.59], [-13.73, 2.91, 30.95], [-3.75, 4.85, 53.77], [-2.09, 5.84, 52.14], [-3.75, 4.85, 50.51], [-2.09, 5.86, 47.25], [-3.75, 4.87, 45.61], [-2.09, 5.86, 43.97], [-3.75, 4.87, 40.72], [-2.09, 5.86, 39.08], [-3.75, 4.87, 37.44], [-2.09, 5.88, 34.21], [-3.75, 4.89, 32.57], [-2.09, 0.02, 30.95], [-2.08, 1.91, 53.77], [-0.42, 2.9, 52.14], [-2.09, 1.91, 50.51], [-0.42, 2.92, 47.25], [-2.09, 1.93, 45.61], [-0.42, 2.92, 43.97], [-2.09, 1.93, 40.72], [-0.43, 2.92, 39.08], [-2.09, 1.93, 37.44], [-0.43, 2.95, 34.22], [-2.09, 1.96, 32.58], [-0.42, 2.93, 30.93], [-7.08, 4.85, 53.77], [-5.42, 5.84, 52.14], [-7.08, 4.85, 50.51], [-5.42, 5.86, 47.25], [-7.08, 4.87, 45.61], [-5.42, 5.86, 43.97], [-7.08, 4.87, 40.72], [-5.42, 5.86, 39.08], [-7.08, 4.87, 37.44], [-5.42, 5.87, 34.21], [-7.08, 4.88, 32.57], [-5.41, 0.01, 30.94], [-5.41, 1.91, 53.77], [-3.75, 2.9, 52.14], [-5.42, 1.91, 50.51], [-3.75, 2.92, 47.25], [-5.42, 1.93, 45.61], [-3.75, 2.92, 43.97], [-5.42, 1.93, 40.72], [-3.75, 2.92, 39.08], [-5.42, 1.93, 37.44], [-3.75, 2.95, 34.22], [-5.42, 1.95, 32.59], [-3.76, 2.93, 30.93], [-10.41, 4.85, 53.77], [-8.75, 5.84, 52.14], [-10.41, 4.85, 50.51], [-8.75, 5.86, 47.25], [-10.41, 4.87, 45.61], [-8.75, 5.86, 43.97], [-10.41, 4.87, 40.72], [-8.75, 5.86, 39.08], [-10.41, 4.87, 37.44], [-8.75, 5.85, 34.21], [-10.41, 4.87, 32.57], [-8.74, 5.88, 30.94], [-8.74, 1.91, 53.77], [-7.08, 2.9, 52.14], [-8.75, 1.91, 50.51], [-7.08, 2.92, 47.25], [-8.75, 1.93, 45.61], [-7.08, 2.92, 43.97], [-8.75, 1.93, 40.72], [-7.08, 2.92, 39.08], [-8.75, 1.93, 37.44], [-7.08, 2.94, 34.23], [-8.75, 1.93, 32.61], [-7.1, 2.91, 30.95], [-12.07, 1.91, 53.77], [-10.41, 2.9, 52.14], [-12.08, 1.91, 50.51], [-10.41, 2.92, 47.25], [-12.08, 1.93, 45.61], [-10.41, 2.92, 43.97], [-12.08, 1.93, 40.72], [-10.41, 2.92, 39.08], [-12.08, 1.93, 37.44], [-10.41, 2.93, 34.24], [-12.08, 1.93, 32.61], [-10.42, 2.89, 30.97]], "largest_force_eV_per_A": 0.022}, "run_times": ["structure search with the learned potential PET-MAD and D3 (208 atoms): 226 s on 16 vCPUs (AMD EPYC).", "r²SCAN+rVV10 potentials and edges of a bulk crystal in our DFT code, 2 runs (2 to 6 atoms): 5 to 13 s each on 16 vCPUs (AMD EPYC, Intel Xeon).", "HSE06 band edges of a bulk crystal in our DFT code, 2 runs (2 to 6 atoms): 9 to 19 s each on 16 vCPUs (AMD EPYC, Intel Xeon).", "r²SCAN+rVV10 relaxation of a slab in our DFT code (208 atoms): 636 s on 60 vCPUs (Intel Xeon).", "r²SCAN+rVV10 single point of a slab in our DFT code (208 atoms): 297 s on 60 vCPUs (Intel Xeon).", "r²SCAN+rVV10 relaxation of a slab in our DFT code, 2 runs (88 to 120 atoms): 183 to 273 s each on 16 vCPUs (AMD EPYC, Intel Xeon).", "r²SCAN+rVV10 single point of a slab in our DFT code, 2 runs (88 to 120 atoms): 45 to 139 s each on 16 vCPUs (AMD EPYC)."]}